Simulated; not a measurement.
{"material": "I4/mmm ZrH₂(101) on I4/mmm Ba₄As₂O(101)", "family": "metals on semiconductors and insulators", "design": {"substrate": "Ba4As2O", "film": "ZrH2", "fit": 1}, "method": "One abrupt interface between two stoichiometric slabs in vacuum, at 0 K, with the film strained to the substrate. Indices are on the axes of each space group's standard setting. Each crystal was relaxed beforehand in r²SCAN+rVV10 in VASP. The learned potential PET-MAD ranked its faces and endings, and with D3 chose the arrangement, and but for magnetic metals and some other magnets set the film's thinning and inner displacements and each slab's far face, which DFT holds as they are. r²SCAN+rVV10 in our DFT code (PAW, 480 eV, dipole correction) relaxed up to 6 Å on each side of the interface, and the same atoms of each slab alone, for up to three pairs of endings. The values are those of the pair with the highest work of separation less the cost of its two cuts, which is the potential's less what the bare slabs gain in DFT. Band edges are those of the unstrained bulk crystals in HSE06, plus any spin–orbit shift from r²SCAN in VASP, lined up by the atoms' potentials in each slab's middle, and followed to the interface along any field there.", "check_against_measurements": {"summary": "The barriers were compared with published measurements on 249 pairs, whatever face was measured and with a pair's two barriers related by its measured gap, and were 0.45 eV off for electrons and 0.53 for holes (root mean square), with the largest misses on wide gaps. Their differences between two substrates under one metal beat predicting none, though for electrons only narrowly without the gaps of over 5 eV, but those between two metals on one substrate didn't: they were 0.44 eV off against 0.38, though 70% of those measured at 0.2 eV or more had the right sign. The works were compared with those of 62 pairs, mostly from liquid drops on ceramics or glass and then raised by 28% (the median by which the solid metals' calculated surface energies exceed their liquids' measured surface tensions), and were 0.76 J/m² too high on average, most of all on nitrides, SiC and diamond, and their differences were worse than predicting none (1.04 against 0.54 J/m²). The dipole is unchecked. Where two metals' barriers were calculated to differ by 0.65 eV or more, the measured difference was typically a third of that, so a ranking of metals is the calculation's, and may not hold in real contacts. The 25 electron barriers that were calculated at 0.6 eV or less, with 1.5 eV or more for holes, were 0.5 eV too low on average. About a fifth of the library was added after this comparison: most of its magnets, ordered alloys and semimetals, every crystal of over 24 atoms, and those with Pr, Nd or a noble gas. Eleven electron barriers with those metals, seven of them Cr's, were then 0.77 eV off, or 0.43 without Cr on BN, which was 2.2 eV too low. Three more were stopped unfinished.", "properties": {"electron barrier": {"bar": "missed, with an error in a change of substrate of 0.63 eV, against a bar of 0.40 and 1.31 for predicting no change", "least_change_taken_as_resolved": "0.65 eV"}, "hole barrier": {"bar": "missed, with an error in a change of substrate of 0.80 eV, against a bar of 0.40 and 1.71 for predicting no change", "least_change_taken_as_resolved": "0.8 eV"}}, "failed": {"a barrier's change between two metals on one substrate": "an error of 0.44 eV, against a bar of 0.40 and 0.38 for predicting no change", "work of separation": "an error in a change of 1.04 J/m², against a bar of 0.45 and 0.54 for predicting no change"}}, "known_limit": "Against measurements of liquid metals on crystals with a gap, this method's works of separation did worse than predicting no change. They are those of ideal, clean faces, and can be many times the measured ones, above all on diamond, SiC and nitrides. Our DFT code often warns that a k-mesh, which is shifted off Γ, lacks the crystal's symmetry. For 107 bulk crystals with that warning, the HSE06 gaps were within 0.1 eV of VASP's. Its effect on the slabs is untested.", "warnings": ["Nothing tests how far the two crystals would react in time, or whether this interface could be grown. Other faces, endings or oxygen contents can give very different values."], "caution": "Some of these results are doubtful; see the notes after them.", "substrate": {"formula": "Ba4As2O", "space_group": "I4/mmm", "lattice_lengths_A": [5.136, 5.136, 17.242], "face": "(101)", "cells_in_the_ending": 1, "outer_planes_before_relaxing": "Ba, As at 0.9 Å, Ba at 1.6 Å, As at 2.3 Å", "on_the_relaxed_bare_face": "each element's outermost atom lies at a depth of 0.0 Å for Ba, 0.8 Å for As and 3.3 Å for O", "hse06_gap_eV": 1.13, "r2scan_rvv10_gap_without_spin_orbit_coupling_eV": 0.94, "spin_orbit_coupling_included": true, "bare_ionisation_energy_eV": 2.65, "bare_electron_affinity_eV": 1.52}, "film": {"formula": "ZrH2", "space_group": "I4/mmm", "lattice_lengths_A": [3.508, 3.508, 4.443], "face": "(101)", "cells_in_the_ending": 1, "outer_planes_before_relaxing": "H, Zr at 0.7 Å, H at 1.4 Å, H at 2.8 Å", "on_the_relaxed_bare_face": "each element's outermost atom lies at a depth of 0.0 Å for H and 0.8 Å for Zr", "note": "The lattice lengths are the unstrained crystal's, and the bare levels the strained film's.", "bare_work_function_eV": 3.7}, "fit": "9 cells of ZrH₂(101) on 2 of Ba₄As₂O(101), with [15-1] along [1-1-1], in 92.4 Å² and 178 atoms; the film is strained by +3.7% and −0.3% in the plane and −1.6% along its normal", "values": {"electron_barrier_eV": -0.07, "hole_barrier_eV": 1.2, "work_of_separation_J_per_m2": 0.86, "shortest_distance_across_A": 2.54, "interface_dipole_eV": 2.25}, "standard_errors": {"electron_barrier_eV": 0.2, "hole_barrier_eV": 0.2, "interface_dipole_eV": 0.2}, "definitions": {"electron_barrier_eV": "The substrate's conduction edge less the Fermi level.", "hole_barrier_eV": "The Fermi level less the substrate's valence edge.", "work_of_separation_J_per_m2": "The energy to part the interface into two relaxed slabs, with the film still strained.", "shortest_distance_across_A": "The shortest distance between an atom of the substrate and one of the film.", "interface_dipole_eV": "How far joining raises the film's levels against the substrate's, from where a common vacuum level puts them.", "standard_errors": "Rough allowances for tied endings, a field in a slab, charge in r²SCAN's bands or a semimetal's gap on the k-mesh. They aren't statistical, and leave out the method's own error."}, "search": ["the learned potential PET-MAD, with D3's dispersion, relaxed 32 placings of 2 pairs of endings, and has a work of separation of 0.89 J/m² for this one", "Ba₄As₂O ends, before relaxing and in one cell of its face, in Ba, As at 0.9 Å, Ba at 1.6 Å, As at 2.3 Å", "ZrH₂ ends, before relaxing and in one cell of its face, in H, Zr at 0.7 Å, H at 1.4 Å, H at 2.8 Å"], "other_endings": ["in the same DFT with Ba₄As₂O ending in BaO, Ba at 0.9 Å, As at 1.8 Å, Ba at 2.5 Å, which ranks 0.06 J/m² behind: electron barrier 0.37 eV, hole barrier 0.76 eV, dipole +2.34 eV and work of separation 0.79 J/m², with a bare ionisation energy of 2.12 eV for Ba₄As₂O and Zr–O nearest across (its joined cell's furthest atom, of O, moved 1.30 Å; less sure, for a field in a slab, a rearranged joined cell and the start of a reaction or of mixing)"], "bonding": "shortest distance across 2.54 Å (H–Ba, the film's atom first); contacts within 1.17 times their covalent radii and 0.7 Å of both atoms' shortest: H–Ba 4.3 per nm² at 2.54–2.80 Å, Zr–As 4.3 per nm² at 2.85–3.00 Å, Zr–Ba 3.2 per nm² at 3.27–3.48 Å", "structure": {"cell_A": [[2.568, 8.995, 0.0], [-10.272, 0.0, 0.0], [0.0, 0.0, 48.0]], "symbols": "Ba O Ba As Ba As Ba Ba O Ba As Ba As Ba Ba O Ba As Ba As Ba Ba O Ba As Ba As Ba Ba O Ba As Ba As Ba Ba O Ba As Ba As Ba Ba O Ba As Ba As Ba Ba O Ba As Ba As Ba Ba O Ba As Ba As Ba Ba O Ba As Ba As Ba H Zr H H Zr H H Zr H H Zr H H Zr H H Zr H H Zr H H Zr H H Zr H H Zr H H Zr H H Zr H H Zr H H Zr H H Zr H H Zr H H Zr H H Zr H H Zr H H Zr H H Zr H H Zr H H Zr H H Zr H H Zr H H Zr H H Zr H H Zr H H Zr H H Zr H H Zr H H Zr H H Zr H H Zr H H Zr H H Zr H", "substrate_atoms": 70, "positions_from_the_learned_potential_A": [[-2.57, 6.99, 6.65], [-5.14, 7.69, 6.84], [-2.57, 0.97, 7.9], [-2.56, 4.23, 8.67], [-5.13, 6.25, 9.01], [-2.57, 8.77, 9.72], [-5.14, 2.93, 10.79], [-2.57, 5.86, 11.58], [-5.14, 5.86, 11.58], [-5.14, 8.76, 12.45], [-2.57, 2.89, 13.38], [-5.14, 5.13, 14.04], [-2.57, 7.38, 14.71], [-5.14, 1.5, 15.64], [-2.57, 4.4, 16.51], [-5.14, 4.4, 16.51], [-5.14, 7.29, 17.37], [-2.57, 1.42, 18.3], [-5.14, 3.67, 18.97], [-2.57, 5.91, 19.64], [-5.14, 0.04, 20.57], [-2.57, 2.93, 21.43], [-5.14, 2.93, 21.43], [-5.14, 5.83, 22.29], [-5.14, 8.95, 23.22], [-5.14, 2.2, 23.89], [-2.57, 4.44, 24.56], [-2.65, 7.64, 25.33], [-2.54, 1.35, 26.36], [-5.11, 1.73, 26.59], [-4.95, 4.37, 26.86], [-5.29, 7.51, 27.72], [-4.9, 1.17, 29.14], [-2.52, 3.36, 29.17], [-2.7, 6.51, 29.36], [-7.71, 6.99, 6.65], [-0.0, 7.69, 6.84], [-7.71, 0.97, 7.9], [-7.7, 4.23, 8.67], [0.0, 6.25, 9.01], [-7.71, 8.77, 9.72], [-0.0, 2.93, 10.79], [-7.7, 5.86, 11.58], [0.0, 5.86, 11.58], [0.0, 8.76, 12.45], [-7.7, 2.89, 13.38], [-0.0, 5.13, 14.04], [-7.7, 7.38, 14.71], [-0.0, 1.5, 15.64], [-7.7, 4.4, 16.51], [-0.0, 4.4, 16.51], [-0.0, 7.29, 17.37], [-7.7, 1.42, 18.3], [0.0, 3.67, 18.97], [-7.7, 5.91, 19.64], [-0.0, 0.04, 20.57], [-7.7, 2.93, 21.43], [0.0, 2.93, 21.43], [0.0, 5.83, 22.29], [-0.0, 8.95, 23.22], [-0.0, 2.2, 23.89], [-7.7, 4.44, 24.56], [-7.67, 7.56, 25.36], [-7.71, 1.5, 26.55], [0.01, 1.8, 26.6], [-0.21, 4.4, 26.91], [0.04, 7.55, 27.96], [-0.1, 0.99, 29.11], [-7.64, 2.66, 30.06], [-7.71, 5.87, 29.33], [-8.46, 4.62, 41.35], [-6.82, 3.61, 40.52], [0.32, 5.59, 39.91], [-6.53, 3.58, 38.52], [0.61, 5.57, 37.8], [-7.97, 4.54, 37.15], [0.8, 5.5, 35.76], [-7.74, 4.52, 35.13], [-6.07, 3.49, 34.35], [-7.54, 4.56, 33.01], [-9.26, 3.45, 32.28], [1.3, 5.52, 31.64], [-5.04, 4.62, 41.35], [-3.4, 3.61, 40.52], [-6.53, 5.59, 39.91], [-3.11, 3.58, 38.52], [-6.24, 5.57, 37.8], [-4.55, 4.54, 37.15], [-6.01, 5.53, 35.76], [-4.3, 4.48, 35.08], [-2.63, 3.47, 34.31], [-4.12, 4.42, 32.9], [-5.91, 3.47, 32.26], [-5.67, 5.54, 31.55], [-1.62, 4.62, 41.35], [0.03, 3.61, 40.52], [-3.11, 5.59, 39.91], [0.32, 3.58, 38.52], [-2.82, 5.57, 37.8], [-1.12, 4.54, 37.15], [-2.59, 5.5, 35.76], [-0.92, 4.47, 35.07], [0.81, 3.49, 34.37], [-0.75, 4.42, 32.9], [-2.46, 3.39, 31.99], [-2.23, 5.51, 31.67], [0.38, 7.62, 41.35], [-8.25, 6.61, 40.52], [-1.11, 8.59, 39.91], [-7.96, 6.58, 38.52], [-0.82, 8.57, 37.8], [0.87, 7.54, 37.15], [-0.6, 8.54, 35.77], [1.07, 7.49, 35.16], [-7.48, 6.51, 34.49], [1.3, 7.47, 33.08], [-0.39, 6.45, 32.37], [-0.17, 8.44, 31.68], [-6.47, 7.62, 41.35], [-4.82, 6.61, 40.52], [2.31, 8.59, 39.91], [-4.53, 6.58, 38.52], [-7.67, 8.57, 37.8], [-5.97, 7.54, 37.15], [-7.45, 8.53, 35.77], [-5.74, 7.53, 35.14], [-4.05, 6.49, 34.46], [-5.52, 7.58, 33.05], [-7.22, 6.54, 32.52], [-7.12, 8.46, 31.53], [-3.04, 7.62, 41.35], [-1.4, 6.61, 40.52], [-4.53, 8.59, 39.91], [-1.11, 6.58, 38.52], [-4.24, 8.57, 37.8], [-2.55, 7.54, 37.15], [-4.01, 8.54, 35.76], [-2.31, 7.49, 35.15], [-0.63, 6.46, 34.4], [-2.12, 7.42, 33.07], [-3.87, 6.44, 32.49], [-3.56, 8.41, 31.54], [-0.19, 1.62, 41.35], [-8.82, 0.61, 40.52], [-1.68, 2.59, 39.91], [-8.53, 0.59, 38.52], [-1.39, 2.57, 37.8], [0.3, 1.55, 37.15], [-1.17, 2.53, 35.76], [-9.74, 1.51, 35.12], [-8.03, 0.53, 34.34], [-9.54, 1.47, 33.0], [-1.01, 0.45, 32.49], [-0.72, 2.31, 31.56], [-7.04, 1.62, 41.35], [-5.39, 0.61, 40.52], [-8.53, 2.59, 39.91], [-5.11, 0.59, 38.52], [-8.24, 2.57, 37.8], [-6.54, 1.55, 37.15], [-8.01, 2.54, 35.75], [-6.32, 1.51, 35.11], [-4.62, 0.49, 34.46], [-6.07, 1.43, 32.98], [-7.82, 0.53, 32.24], [-7.62, 2.46, 32.84], [-3.61, 1.62, 41.35], [-1.97, 0.61, 40.52], [-5.1, 2.59, 39.91], [-1.68, 0.59, 38.52], [-4.81, 2.57, 37.8], [-3.12, 1.55, 37.15], [-4.59, 2.53, 35.75], [-2.89, 1.53, 35.12], [-1.2, 0.5, 34.46], [-2.71, 1.52, 32.99], [-4.37, 0.39, 32.48], [-4.3, 2.3, 31.58]], "relaxed_positions_A": [[-2.57, 6.99, 6.65], [-5.14, 7.69, 6.84], [-2.57, 0.97, 7.9], [-2.56, 4.23, 8.67], [-5.13, 6.25, 9.01], [-2.57, 8.77, 9.72], [-5.14, 2.93, 10.79], [-2.57, 5.86, 11.58], [-5.14, 5.86, 11.58], [-5.14, 8.76, 12.45], [-2.57, 2.89, 13.38], [-5.14, 5.13, 14.04], [-2.57, 7.38, 14.71], [-5.14, 1.5, 15.64], [-2.57, 4.4, 16.51], [-5.14, 4.4, 16.51], [-5.14, 7.29, 17.37], [-2.57, 1.42, 18.3], [-5.14, 3.67, 18.97], [-2.57, 5.91, 19.64], [-5.14, 0.04, 20.57], [-2.57, 2.93, 21.43], [-5.14, 2.93, 21.43], [-5.14, 5.83, 22.29], [-5.14, 8.95, 23.22], [-5.14, 2.2, 23.89], [-2.57, 4.44, 24.56], [-2.66, 7.68, 25.36], [-2.54, 1.33, 26.35], [-5.13, 1.64, 26.53], [-4.94, 4.3, 26.86], [-5.25, 7.45, 27.65], [-4.87, 1.05, 29.18], [-2.57, 3.28, 29.11], [-2.67, 6.4, 29.33], [-7.71, 6.99, 6.65], [-0.0, 7.69, 6.84], [-7.71, 0.97, 7.9], [-7.7, 4.23, 8.67], [0.0, 6.25, 9.01], [-7.71, 8.77, 9.72], [-0.0, 2.93, 10.79], [-7.7, 5.86, 11.58], [0.0, 5.86, 11.58], [0.0, 8.76, 12.45], [-7.7, 2.89, 13.38], [0.0, 5.13, 14.04], [-7.7, 7.38, 14.71], [0.0, 1.5, 15.64], [-7.7, 4.4, 16.51], [0.0, 4.4, 16.51], [0.0, 7.29, 17.37], [-7.7, 1.42, 18.3], [0.0, 3.67, 18.97], [-7.7, 5.91, 19.64], [0.0, 0.04, 20.57], [-7.7, 2.93, 21.43], [0.0, 2.93, 21.43], [0.0, 5.83, 22.29], [0.0, 8.95, 23.22], [0.0, 2.2, 23.89], [-7.7, 4.44, 24.56], [-7.67, 7.57, 25.41], [-7.71, 1.48, 26.64], [0.01, 1.76, 26.56], [-0.19, 4.36, 26.93], [0.06, 7.51, 27.9], [-0.18, 0.97, 29.16], [-7.64, 2.62, 30.13], [-7.65, 5.92, 29.37], [-8.58, 4.68, 41.34], [-6.94, 3.67, 40.51], [0.2, 5.65, 39.91], [-6.65, 3.64, 38.51], [0.49, 5.63, 37.8], [-8.09, 4.6, 37.15], [0.76, 5.54, 35.76], [-7.78, 4.54, 35.13], [-6.1, 3.49, 34.35], [-7.55, 4.55, 33.0], [-9.27, 3.47, 32.3], [1.3, 5.5, 31.63], [-5.16, 4.68, 41.34], [-3.52, 3.67, 40.51], [-6.65, 5.65, 39.91], [-3.23, 3.64, 38.51], [-6.36, 5.63, 37.8], [-4.67, 4.6, 37.15], [-6.06, 5.57, 35.76], [-4.35, 4.52, 35.06], [-2.66, 3.51, 34.32], [-4.12, 4.43, 32.9], [-5.91, 3.47, 32.29], [-5.63, 5.51, 31.55], [-1.73, 4.68, 41.34], [-0.09, 3.67, 40.51], [-3.23, 5.65, 39.91], [0.2, 3.64, 38.51], [-2.94, 5.63, 37.8], [-1.24, 4.6, 37.15], [-2.64, 5.52, 35.75], [-0.94, 4.51, 35.06], [0.79, 3.5, 34.37], [-0.75, 4.43, 32.92], [-2.46, 3.38, 32.02], [-2.18, 5.49, 31.66], [0.26, 7.68, 41.34], [-8.37, 6.67, 40.51], [-1.23, 8.65, 39.91], [-8.08, 6.64, 38.51], [-0.94, 8.63, 37.8], [0.76, 7.6, 37.15], [-0.64, 8.57, 35.77], [1.06, 7.53, 35.14], [-7.5, 6.52, 34.52], [1.34, 7.46, 33.08], [-0.37, 6.45, 32.42], [-0.14, 8.44, 31.68], [-6.59, 7.68, 41.34], [-4.94, 6.67, 40.51], [2.2, 8.65, 39.91], [-4.65, 6.64, 38.51], [-7.79, 8.63, 37.8], [-6.09, 7.6, 37.15], [-7.48, 8.56, 35.76], [-5.77, 7.56, 35.13], [-4.06, 6.51, 34.46], [-5.48, 7.57, 33.02], [-7.16, 6.51, 32.55], [-7.04, 8.47, 31.55], [-3.16, 7.68, 41.34], [-1.52, 6.67, 40.51], [-4.65, 8.65, 39.91], [-1.23, 6.64, 38.51], [-4.36, 8.63, 37.8], [-2.67, 7.6, 37.15], [-4.04, 8.57, 35.75], [-2.33, 7.51, 35.15], [-0.63, 6.48, 34.42], [-2.1, 7.43, 33.08], [-3.82, 6.44, 32.49], [-3.53, 8.43, 31.57], [-0.31, 1.68, 41.34], [-8.94, 0.67, 40.51], [-1.8, 2.65, 39.91], [-8.65, 0.64, 38.51], [-1.51, 2.63, 37.8], [0.18, 1.6, 37.15], [-1.2, 2.56, 35.74], [-9.75, 1.54, 35.12], [-8.03, 0.56, 34.36], [-9.54, 1.48, 33.0], [-0.96, 0.42, 32.51], [-0.71, 2.32, 31.56], [-7.16, 1.68, 41.34], [-5.51, 0.67, 40.51], [-8.65, 2.65, 39.91], [-5.22, 0.64, 38.51], [-8.36, 2.63, 37.8], [-6.66, 1.6, 37.15], [-8.04, 2.56, 35.73], [-6.33, 1.53, 35.12], [-4.64, 0.5, 34.49], [-6.04, 1.44, 32.96], [-7.8, 0.53, 32.28], [-7.64, 2.47, 32.92], [-3.73, 1.68, 41.34], [-2.09, 0.67, 40.51], [-5.22, 2.65, 39.91], [-1.8, 0.64, 38.51], [-4.93, 2.63, 37.8], [-3.24, 1.6, 37.15], [-4.64, 2.57, 35.74], [-2.93, 1.56, 35.11], [-1.22, 0.53, 34.48], [-2.67, 1.51, 33.0], [-4.33, 0.39, 32.53], [-4.29, 2.3, 31.58]], "largest_force_eV_per_A": 0.043}, "notes_on_the_results": {"warnings": ["Alone, the slab of Ba₄As₂O carries a field, by which its bare levels were moved 0.15 eV.", "The Fermi level has reached r²SCAN's own conduction band, whose carriers hold it back, so the barriers are less sure. The edges are read just behind the relaxed atoms.", "A negative barrier's size isn't reliable, since the edges were corrected after the charge had settled, and the k-mesh misses the band's extremum. It means that there is little or no barrier, and that the other is about the gap."]}, "run_times": ["structure search with the learned potential PET-MAD and D3 (178 atoms): 278 s on 16 vCPUs (AMD EPYC).", "r²SCAN+rVV10 potentials and edges of a bulk crystal in our DFT code (7 atoms): 6 s on 16 vCPUs (AMD EPYC).", "HSE06 band edges of a bulk crystal in our DFT code (7 atoms): 10 s on 16 vCPUs (AMD EPYC).", "r²SCAN+rVV10 relaxation of a slab in our DFT code, 5 runs (70 to 178 atoms): 91 to 625 s each on 16 vCPUs (Intel Xeon).", "r²SCAN+rVV10 single point of a slab in our DFT code, 5 runs (70 to 178 atoms): 53 to 806 s each on 16 vCPUs (Intel Xeon)."]}